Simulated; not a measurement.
{"formula": "Ca3Au7Si4", "space_group": "Imm2", "property": "orbital make-up of the electronic states", "method": {"name": "r²SCAN, with Löwdin's projections of the states", "program": "our DFT code", "known_error": "In our tests on 61 crystals, our DFT code and VASP agreed within 0.05 eV on a centre and 1 point on a share nine times in ten, but another choice of orbitals often changes a share by 10 to 60% of itself, and typically moves a centre by 0.1 eV, or by 0.3 for an early metal's d and 0.7 for a metal's p."}, "notes": ["Our DFT code projects the states on free atoms' orbitals, made orthogonal by Löwdin's method, and our own script averages over energy, so counts and shares are approximate.", "A shell's centre is the mean energy of the middle 80% of its filled states, over all its element's atoms, and its marks are the means around their 10% and 90% points. Its count includes its share of the bonds, so a formally empty shell has one too.", "Energies are from the Fermi level, and states are counted down to −12 eV, or −17 for Si 3p. A shell may have gaps between its marks, so its centre is a mean and needn't be a level. Weight in a distant band can pull a mark far out, and the centre too.", "Densities of states are of both spins, and are converged to about 5%, except beside narrow peaks and in dips. Those at the Fermi level are averaged over about 0.1 eV, so beside a steep edge they take in its tail.", "The rest of the states lies in shells that aren't named, such as most elements' outer s, or in no orbital, as between the atoms. Most metals' empty p shells aren't projected on, so their neighbours' counts and shares take in part of that weight.", "The empty d shell of Ca is projected on for the shares, and not for the counts.", "The d shell of Ca is wide enough to take in part of the neighbours' states, so its weight at the Fermi level can be too high.", "These states are calculated without spin–orbit coupling, which would split Au 5d."], "structure": {"cell": {"a": 4.311, "b": 13.001, "c": 9.5}, "sites": [["Ca", "2a", 0, 0, 0], ["Ca", "4d", 0, 0.3135, 0.0044], ["Au", "2a", 0, 0, 0.4975], ["Au", "2b", 0, 0.5, 0.2118], ["Au", "2b", 0, 0.5, 0.7992], ["Au", "4d", 0, 0.1379, 0.7481], ["Au", "4d", 0, 0.3399, 0.6085], ["Si", "4d", 0, 0.1313, 0.2735], ["Si", "4d", 0, 0.3125, 0.3531]], "relaxed_in": "r²SCAN", "starting_structure": "a guess, made by putting other elements into another crystal's structure, and relaxing or resizing it with learned potentials"}, "values": {"filled_shells": {"Au 5d": {"electrons_per_atom": 9.7, "centre_eV": -5.09, "lower_mark_eV": -6.6, "upper_mark_eV": -3.3}, "Si 3p": {"electrons_per_atom": 3.3, "centre_eV": -3.72, "lower_mark_eV": -7.3, "upper_mark_eV": -0.7}}, "states_at_the_fermi_level_per_eV_per_atom": 0.32, "mean_states_per_eV_per_atom_in_ranges_from_the_fermi_level": {"−1.5 to 0 eV": 0.33, "−0.3 to 0 eV": 0.39, "0 to 0.3 eV": 0.23, "0 to 1.5 eV": 0.28}, "shares_at_the_fermi_level_percent": {"Si 3p": 34, "Ca 3d": 19, "Au 5d": 15, "the rest": 32}, "states_at_the_fermi_level_per_eV_per_atom_of_its_element": {"Ca 3d": 0.28, "Au 5d": 0.097, "Si 3p": 0.39}}, "ground_state": {"method": "r²SCAN", "program": "our DFT code", "energy_above_hull_meV_per_atom": 31, "magnetic_order": "none"}, "notes_on_the_results": {"notes": ["Within 1.5 eV of the Fermi level the density of states, per eV and atom and averaged over about 0.1 eV, is highest (0.42) at −0.10 eV. Within 1.5 eV of the Fermi level it is lowest (0.21) at +0.25 eV."]}, "run_times": {"this_property": ["Our DFT code, r²SCAN single point with density of states, 2 runs (14 atoms, 9×9×9 k-mesh, 17×17×17 k-mesh for the density of states): 3.7 to 4.0 min each on 16 vCPUs (AMD EPYC).", "Of these, the runs added for the analysis of the shells (methods run: r²SCAN) used 65 vCPU-minutes.", "Of these, the runs added for the analysis of the Fermi level (methods run: r²SCAN) used 60 vCPU-minutes.", "A calculation may also rest on runs that weren't added for it."]}}